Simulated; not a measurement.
{"material": "Pnna GeAsSe(001) on P4/nmm WO₃(001)", "family": "junctions of semiconductors and insulators", "design": {"substrate": "WO3", "film": "GeAsSe", "fit": 1}, "method": "One abrupt interface between two stoichiometric slabs in vacuum, at 0 K, with the film strained to the substrate. Indices are on the axes of each space group's standard setting. Each crystal was relaxed beforehand in r²SCAN+rVV10 in VASP. The learned potential PET-MAD ranked its faces and endings, and with D3 chose the arrangement, and but for magnetic metals and some other magnets set the film's thinning and inner displacements and each slab's far face, which DFT holds as they are. r²SCAN+rVV10 in our DFT code (PAW, 480 eV, dipole correction) relaxed up to 6 Å on each side of the interface, and the same atoms of each slab alone, for up to three pairs of endings. The values are those of the pair with the highest work of separation less the cost of its two cuts, which is the potential's less what the bare slabs gain in DFT. Band edges are those of the unstrained bulk crystals in HSE06, plus any spin–orbit shift from r²SCAN in VASP, lined up by the atoms' potentials in each slab's middle, and followed to the interface along any field there.", "check_against_measurements": {"summary": "The valence offsets were compared with published measurements on 103 pairs, whatever face was measured, and the conduction offsets on 40, many of them derived from measured gaps. They were 0.91 and 0.93 eV off (root mean square). Half of the valence offsets were within 0.38 eV, but 19 missed by over 1 eV, and the worst by 3.9 eV. Sorted afterwards, those with a face that is said to be made neutral by a partly filled plane, or with a warning of a field, did no better than predicting no change, and those with a gap of over 6 eV were about 1.2 eV off. The work and the dipole are unchecked. About a fifth of the library was added after this comparison: most of its magnets, ordered alloys and semimetals, every crystal of over 24 atoms, and those with Pr, Nd or a noble gas.", "properties": {"valence offset": {"bar": "missed, with a mean error in a change of 0.92 eV, against a bar of 0.35 and 1.76 for predicting no change", "least_change_taken_as_resolved": "0.95 eV"}, "conduction offset": {"bar": "missed, with a mean error in a change of 0.70 eV, against a bar of 0.35 and 1.42 for predicting no change", "least_change_taken_as_resolved": "0.95 eV"}}}, "warnings": ["Nothing tests how far the two crystals would react in time, or whether this interface could be grown. Other faces, endings or oxygen contents can give very different values."], "caution": "Some of these results are doubtful; see the notes after them.", "substrate": {"formula": "WO3", "space_group": "P4/nmm", "lattice_lengths_A": [5.302, 5.302, 3.92], "face": "(001)", "cells_in_the_ending": 1, "outer_planes_before_relaxing": "O, WO₄ at 2.0 Å, W at 2.3 Å (the cut goes through a plane of O₂, and leaves it partly filled, with O)", "on_the_relaxed_bare_face": "each element's outermost atom lies at a depth of 0.0 Å for O and 1.7 Å for W", "hse06_gap_eV": 1.66, "r2scan_rvv10_gap_without_spin_orbit_coupling_eV": 0.94, "spin_orbit_coupling_included": true, "bare_ionisation_energy_eV": 8.55, "bare_electron_affinity_eV": 6.88}, "film": {"formula": "GeAsSe", "space_group": "Pnna", "lattice_lengths_A": [5.091, 10.189, 11.843], "face": "(001)", "cells_in_the_ending": 1, "outer_planes_before_relaxing": "As₂Se₂, Ge₃ at 1.6 Å, Ge at 1.8 Å", "on_the_relaxed_bare_face": "each element's outermost atom lies at a depth of 0.0 Å for Se, 0.3 Å for As and 1.4 Å for Ge", "note": "The lattice lengths are the unstrained crystal's, and the bare levels the strained film's.", "hse06_gap_eV": 2.28, "r2scan_rvv10_gap_without_spin_orbit_coupling_eV": 1.83, "spin_orbit_coupling_included": true, "bare_ionisation_energy_eV": 6.14, "bare_electron_affinity_eV": 3.86}, "fit": "1 cell of GeAsSe(001) on 2 of WO₃(001), with [100] along [100], in 56.2 Å² and 144 atoms; the film is strained by +4.2% and +4.1% in the plane and −4.4% along its normal", "values": {"valence_offset_eV": 1.77, "conduction_offset_eV": 2.38, "work_of_separation_J_per_m2": 0.24, "shortest_distance_across_A": 2.9, "interface_dipole_eV": -0.64, "alignment": "a broken gap (type III), with the lower conduction edge in WO₃ and the higher valence edge in GeAsSe"}, "standard_errors": {"valence_offset_eV": 0.2, "conduction_offset_eV": 0.2, "interface_dipole_eV": 0.2}, "definitions": {"valence_offset_eV": "The film's valence edge less the substrate's.", "conduction_offset_eV": "The film's conduction edge less the substrate's.", "work_of_separation_J_per_m2": "The energy to part the interface into two relaxed slabs, with the film still strained.", "shortest_distance_across_A": "The shortest distance between an atom of the substrate and one of the film.", "interface_dipole_eV": "How far joining raises the film's levels against the substrate's, from where a common vacuum level puts them.", "standard_errors": "Rough allowances for tied endings, a field in a slab, charge in r²SCAN's bands or a semimetal's gap on the k-mesh. They aren't statistical, and leave out the method's own error."}, "search": ["the learned potential PET-MAD, with D3's dispersion, relaxed 32 placings, and has a work of separation of 0.31 J/m² for this one", "WO₃ ends, before relaxing and in one cell of its face, in O, WO₄ at 2.0 Å, W at 2.3 Å (the cut goes through a plane of O₂, and leaves it partly filled, with O)", "GeAsSe ends, before relaxing and in one cell of its face, in As₂Se₂, Ge₃ at 1.6 Å, Ge at 1.8 Å"], "other_endings": [], "bonding": "shortest distance across 2.90 Å (As–O, the film's atom first); contacts within 1.17 times their covalent radii and 0.7 Å of both atoms' shortest: none", "structure": {"cell_A": [[5.302, 0.0, 0.0], [0.0, 10.605, 0.0], [0.0, 0.0, 60.48]], "symbols": "O W O O O O W O O W O O O O W O O W O O O O W O O W O O O O W O O W O O O O W O O W O O O O W O O W O O O O W O O W O O O O W O O W O O O O W O O W O O O O W O O W O O O O W O O W O O O O W O Se Se As As Ge Ge Ge Ge As As Se Se Se Se As As Ge Ge Ge Ge As As Se Se Se Se As As Ge Ge Ge Ge As As Se Se Se Se As As Ge Ge Ge Ge As As Se Se", "substrate_atoms": 96, "positions_from_the_learned_potential_A": [[5.3, 2.65, 7.39], [0.01, 2.65, 9.07], [3.95, 1.3, 9.35], [1.35, 1.3, 9.35], [1.35, 4.01, 9.34], [3.94, 4.0, 9.34], [2.66, 0.0, 9.76], [5.3, 2.66, 11.39], [2.65, 10.6, 11.48], [0.0, 2.65, 13.15], [3.98, 1.33, 13.4], [1.33, 1.33, 13.4], [1.33, 3.98, 13.4], [3.98, 3.98, 13.4], [2.65, 0.0, 13.66], [0.0, 2.65, 15.31], [2.65, 0.0, 15.41], [0.0, 2.65, 17.07], [3.98, 1.33, 17.32], [1.33, 1.33, 17.32], [1.33, 3.98, 17.32], [3.98, 3.98, 17.32], [2.65, 0.0, 17.58], [0.0, 2.65, 19.24], [2.65, 0.0, 19.33], [0.0, 2.65, 20.99], [3.98, 1.33, 21.24], [1.33, 1.33, 21.24], [1.33, 3.98, 21.24], [3.98, 3.98, 21.24], [2.65, 0.0, 21.5], [0.0, 2.65, 23.16], [2.65, 0.0, 23.25], [0.0, 2.65, 24.91], [3.98, 1.33, 25.17], [1.33, 1.33, 25.17], [1.33, 3.98, 25.17], [3.98, 3.98, 25.17], [2.65, 0.0, 25.49], [0.01, 2.66, 27.18], [2.64, 0.0, 27.24], [5.3, 2.66, 28.89], [3.98, 1.37, 29.26], [1.28, 1.34, 29.35], [1.32, 3.94, 29.3], [4.02, 3.97, 29.33], [2.65, 0.01, 29.52], [2.73, 0.0, 31.23], [5.3, 7.95, 7.39], [0.01, 7.96, 9.07], [3.95, 6.6, 9.35], [1.35, 6.6, 9.35], [1.35, 9.31, 9.34], [3.94, 9.3, 9.34], [2.66, 5.3, 9.76], [5.3, 7.96, 11.39], [2.65, 5.3, 11.48], [0.0, 7.95, 13.15], [3.98, 6.63, 13.4], [1.33, 6.63, 13.4], [1.33, 9.28, 13.4], [3.98, 9.28, 13.4], [2.65, 5.3, 13.66], [0.0, 7.95, 15.31], [2.65, 5.3, 15.41], [0.0, 7.95, 17.07], [3.98, 6.63, 17.32], [1.33, 6.63, 17.32], [1.33, 9.28, 17.32], [3.98, 9.28, 17.32], [2.65, 5.3, 17.58], [0.0, 7.95, 19.24], [2.65, 5.3, 19.33], [0.0, 7.95, 20.99], [3.98, 6.63, 21.24], [1.33, 6.63, 21.24], [1.33, 9.28, 21.24], [3.98, 9.28, 21.24], [2.65, 5.3, 21.5], [0.0, 7.95, 23.16], [2.65, 5.3, 23.25], [0.0, 7.95, 24.91], [3.98, 6.63, 25.17], [1.33, 6.63, 25.17], [1.33, 9.28, 25.17], [3.98, 9.28, 25.17], [2.65, 5.3, 25.49], [0.0, 7.94, 27.18], [2.66, 5.3, 27.24], [5.3, 7.95, 28.89], [4.0, 6.66, 29.34], [1.3, 6.64, 29.3], [1.31, 9.25, 29.32], [4.0, 9.27, 29.26], [2.64, 5.31, 29.56], [2.61, 5.29, 31.26], [2.41, 4.96, 53.09], [0.55, 8.23, 53.09], [3.27, 0.42, 52.8], [4.99, 2.17, 52.79], [1.48, 6.59, 51.64], [4.43, 9.25, 51.46], [3.84, 3.94, 51.45], [1.48, 1.29, 51.24], [3.28, 7.48, 50.1], [5.0, 5.7, 50.1], [2.37, 2.96, 49.81], [0.59, 10.21, 49.81], [3.22, 10.26, 47.37], [5.05, 2.89, 47.37], [2.35, 5.68, 47.15], [0.64, 7.48, 47.16], [4.14, 1.27, 45.89], [1.22, 3.92, 45.77], [1.76, 9.23, 45.76], [4.15, 6.58, 45.63], [2.35, 2.18, 44.36], [0.63, 0.38, 44.36], [3.23, 8.2, 44.16], [5.07, 4.96, 44.16], [2.42, 4.97, 41.68], [0.58, 8.2, 41.69], [3.29, 0.38, 41.48], [5.01, 2.18, 41.48], [1.5, 6.58, 40.21], [4.41, 9.23, 40.09], [3.88, 3.94, 40.08], [1.5, 1.28, 39.95], [3.29, 7.48, 38.69], [5.01, 5.68, 38.68], [2.41, 2.91, 38.48], [0.57, 10.26, 38.49], [3.22, 10.22, 36.04], [5.04, 2.95, 36.11], [2.35, 5.71, 35.8], [0.64, 7.49, 35.73], [4.15, 1.3, 34.63], [1.21, 3.93, 34.47], [1.81, 9.25, 34.36], [4.14, 6.54, 34.23], [2.36, 2.21, 33.09], [0.62, 0.44, 33.06], [3.29, 8.2, 32.79], [5.06, 4.86, 32.84]], "relaxed_positions_A": [[5.3, 2.65, 7.39], [0.01, 2.65, 9.07], [3.95, 1.3, 9.35], [1.35, 1.3, 9.35], [1.35, 4.01, 9.34], [3.94, 4.0, 9.34], [2.66, 0.0, 9.76], [5.3, 2.66, 11.39], [2.65, 10.6, 11.48], [0.0, 2.65, 13.15], [3.98, 1.33, 13.4], [1.33, 1.33, 13.4], [1.33, 3.98, 13.4], [3.98, 3.98, 13.4], [2.65, 0.0, 13.66], [0.0, 2.65, 15.31], [2.65, 0.0, 15.41], [0.0, 2.65, 17.07], [3.98, 1.33, 17.32], [1.33, 1.33, 17.32], [1.33, 3.98, 17.32], [3.98, 3.98, 17.32], [2.65, 0.0, 17.58], [0.0, 2.65, 19.24], [2.65, 0.0, 19.33], [0.0, 2.65, 20.99], [3.98, 1.33, 21.24], [1.33, 1.33, 21.24], [1.33, 3.98, 21.24], [3.98, 3.98, 21.24], [2.65, 0.0, 21.5], [0.0, 2.65, 23.16], [2.65, 0.0, 23.25], [0.0, 2.65, 24.91], [3.98, 1.33, 25.17], [1.33, 1.33, 25.17], [1.33, 3.98, 25.17], [3.98, 3.98, 25.17], [2.65, 0.0, 25.45], [0.02, 2.66, 27.1], [2.64, -0.0, 27.2], [5.31, 2.66, 28.82], [3.99, 1.36, 29.19], [1.29, 1.34, 29.27], [1.33, 3.94, 29.23], [4.03, 3.96, 29.27], [2.66, 0.0, 29.48], [2.74, 0.0, 31.18], [5.3, 7.95, 7.39], [0.01, 7.96, 9.07], [3.95, 6.6, 9.35], [1.35, 6.6, 9.35], [1.35, 9.31, 9.34], [3.94, 9.3, 9.34], [2.66, 5.3, 9.76], [5.3, 7.96, 11.39], [2.65, 5.3, 11.48], [0.0, 7.95, 13.15], [3.98, 6.63, 13.4], [1.33, 6.63, 13.4], [1.33, 9.28, 13.4], [3.98, 9.28, 13.4], [2.65, 5.3, 13.66], [0.0, 7.95, 15.31], [2.65, 5.3, 15.41], [0.0, 7.95, 17.07], [3.98, 6.63, 17.32], [1.33, 6.63, 17.32], [1.33, 9.28, 17.32], [3.98, 9.28, 17.32], [2.65, 5.3, 17.58], [0.0, 7.95, 19.24], [2.65, 5.3, 19.33], [0.0, 7.95, 20.99], [3.98, 6.63, 21.24], [1.33, 6.63, 21.24], [1.33, 9.28, 21.24], [3.98, 9.28, 21.24], [2.65, 5.3, 21.5], [0.0, 7.95, 23.16], [2.65, 5.3, 23.25], [0.0, 7.95, 24.91], [3.98, 6.63, 25.17], [1.33, 6.63, 25.17], [1.33, 9.28, 25.17], [3.98, 9.28, 25.17], [2.65, 5.3, 25.46], [0.01, 7.94, 27.1], [2.66, 5.3, 27.2], [5.31, 7.95, 28.83], [4.01, 6.66, 29.27], [1.31, 6.64, 29.24], [1.31, 9.25, 29.26], [4.01, 9.26, 29.19], [2.65, 5.3, 29.52], [2.62, 5.29, 31.21], [2.38, 4.98, 53.11], [0.52, 8.25, 53.11], [3.24, 0.44, 52.81], [4.96, 2.19, 52.81], [1.45, 6.62, 51.65], [4.39, 9.27, 51.47], [3.8, 3.96, 51.46], [1.45, 1.31, 51.26], [3.24, 7.51, 50.12], [4.97, 5.72, 50.12], [2.34, 2.99, 49.83], [0.56, 10.24, 49.83], [3.19, 10.28, 47.38], [5.02, 2.92, 47.38], [2.32, 5.7, 47.17], [0.6, 7.5, 47.17], [4.11, 1.3, 45.9], [1.19, 3.95, 45.78], [1.73, 9.25, 45.77], [4.11, 6.6, 45.65], [2.31, 2.21, 44.37], [0.6, 0.4, 44.37], [3.2, 8.22, 44.17], [5.04, 4.98, 44.17], [2.39, 4.99, 41.7], [0.55, 8.22, 41.7], [3.26, 0.4, 41.49], [4.97, 2.21, 41.49], [1.47, 6.61, 40.22], [4.38, 9.25, 40.1], [3.85, 3.96, 40.09], [1.47, 1.3, 39.96], [3.26, 7.5, 38.7], [4.98, 5.7, 38.69], [2.38, 2.93, 38.49], [0.54, 10.28, 38.5], [3.17, 10.23, 36.03], [4.99, 2.96, 36.08], [2.31, 5.72, 35.81], [0.59, 7.49, 35.75], [4.1, 1.3, 34.62], [1.18, 3.94, 34.47], [1.74, 9.25, 34.37], [4.09, 6.56, 34.24], [2.3, 2.21, 33.08], [0.57, 0.45, 33.05], [3.23, 8.22, 32.78], [5.03, 4.89, 32.84]], "largest_force_eV_per_A": 0.069}, "notes_on_the_results": {"warnings": ["The slab of WO₃ carries a field, by which its levels are put 0.13 eV lower at the interface than in its middle. The values are less sure for that.", "WO₃'s bare levels, and so the dipole, are those of its partly filled plane, and may be far from a real surface's. So may the line-up, where the crystals hardly bond.", "In r²SCAN's narrower gaps the two crystals' bands overlap, so charge that passes between them may make the offsets too small."]}, "run_times": ["structure search with the learned potential PET-MAD and D3 (144 atoms): 464 s on 16 vCPUs (AMD EPYC).", "r²SCAN+rVV10 potentials and edges of a bulk crystal in our DFT code, 2 runs (8 to 24 atoms): 8 to 32 s each on 16 vCPUs (Intel Xeon).", "HSE06 band edges of a bulk crystal in our DFT code (8 atoms): 5 s on 16 vCPUs (AMD EPYC).", "HSE06 band edges of a bulk crystal in our DFT code (24 atoms): 33 s on 60 vCPUs (Intel Xeon).", "r²SCAN+rVV10 relaxation of a slab in our DFT code, 3 runs (48 to 144 atoms): 45 to 916 s each on 16 vCPUs (AMD EPYC).", "r²SCAN+rVV10 single point of a slab in our DFT code, 3 runs (48 to 144 atoms): 23 to 202 s each on 16 vCPUs (AMD EPYC, Intel Xeon)."]}